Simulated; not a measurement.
{"series": "Adsorption of water and the alcohols, ROH, on bare CoSi₂(111), ending in a Si–Co–Si trilayer", "what_changes": "the group R", "about": "These values are gathered from the members' own records, and the series may have further members that aren't given here. A pair of members is compared in the methods that have both. The methods disagree on it if two put it in opposite orders, each by more than any stated margin, and it's otherwise too close to tell if one is within that margin. Signs are counted likewise. A percentage is null where the mean size is within the margin. Agreement between methods doesn't show that they're right.", "quantities": [{"quantity": "adsorption energy, in eV", "methods_and_checks": ["Plane-wave PAW DFT, with one adsorbate in a periodic slab's cell. A learned potential proposed the poses, r²SCAN+rVV10 relaxed the best, and the other functionals took its lowest structure, which they relaxed again on metals and left as it was elsewhere, so another form may be lower in them. Each value is for the lowest structure found in which the adsorbate stays whole, counted from the clean slab and the free adsorbate, and is negative for binding. A member that reacted in every start, or in effect in its lowest structure, is missing. Reactions weren't searched for and no barrier was calculated, so a member with no remark on a lower product may be only metastable too. Members can also differ in their cell, as each one's coverage shows, and unlike surfaces in their slab's thickness and in how fully they're ended."], "members": [{"member": "H2O", "note": "0.9 per nm²; O bonded to the surface's Si at 1.99 Å; its class is unchecked against measurements", "r²SCAN+rVV10": -0.53, "rev-vdW-DF2": -0.36, "vdW-DF2": -0.16, "RPBE": -0.06}, {"member": "MeOH", "note": "0.9 per nm²; O bonded to the surface's Si at 1.91 Å; its class is unchecked against measurements", "r²SCAN+rVV10": -0.79, "rev-vdW-DF2": -0.61, "vdW-DF2": -0.28, "RPBE": -0.13}, {"member": "EtOH", "note": "0.9 per nm²; O bonded to the surface's Si at 1.88 Å; its class is unchecked against measurements", "r²SCAN+rVV10": -0.88, "rev-vdW-DF2": -0.68, "vdW-DF2": -0.34}, {"member": "iPrOH", "note": "0.9 per nm²; O bonded to the surface's Si at 1.86 Å; its class is unchecked against measurements", "r²SCAN+rVV10": -0.98, "rev-vdW-DF2": -0.78, "vdW-DF2": -0.42}, {"member": "tBuOH", "note": "0.9 per nm²; O bonded to the surface's Si at 1.88 Å; its class is unchecked against measurements", "r²SCAN+rVV10": -0.95, "rev-vdW-DF2": -0.77, "vdW-DF2": -0.41}, {"member": "phenol", "note": "0.9 per nm²; C bonded to the surface's Si at 1.96 Å; its class is unchecked against measurements", "r²SCAN+rVV10": -0.84, "rev-vdW-DF2": -0.59, "vdW-DF2": 0.6}], "agreement": {"margin": 0.05, "all methods": {"on_each_member's_sign": {"agree": 5, "disagree": 1}, "on_each_pair's_order": {"agree": 11, "disagree": 1, "too_close_to_tell": 3}}, "rev-vdW-DF2 against r²SCAN+rVV10": {"on_each_member's_sign": {"agree": 6, "disagree": 0}, "on_each_pair's_order": {"agree": 12, "disagree": 0, "too_close_to_tell": 3}, "mean_difference": 0.197, "mean_absolute_difference_as_percent_of_the_mean_size": 23.7, "mean_absolute_difference_in_changes_between_members_as_percent_of_their_mean_size": 17.3}, "vdW-DF2 against r²SCAN+rVV10": {"on_each_member's_sign": {"agree": 5, "disagree": 1}, "on_each_pair's_order": {"agree": 11, "disagree": 1, "too_close_to_tell": 3}, "mean_difference": 0.66, "mean_absolute_difference_as_percent_of_the_mean_size": 79.7, "mean_absolute_difference_in_changes_between_members_as_percent_of_their_mean_size": 198.6}, "RPBE against r²SCAN+rVV10": {"on_each_member's_sign": {"agree": 2, "disagree": 0}, "on_each_pair's_order": {"agree": 1, "disagree": 0}, "mean_difference": 0.565, "mean_absolute_difference_as_percent_of_the_mean_size": 85.6, "mean_absolute_difference_in_changes_between_members_as_percent_of_their_mean_size": 73.1}}}]}